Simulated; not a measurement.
{"formula": "MnV4S8", "space_group": "P6_3/mmc", "property": "orbital make-up of the electronic states", "method": {"name": "r²SCAN, with Löwdin's projections of the states", "program": "our DFT code", "known_error": "In our tests on 61 crystals, our DFT code and VASP agreed within 0.05 eV on a centre and 1 point on a share nine times in ten, but another choice of orbitals often changes a share by 10 to 60% of itself, and typically moves a centre by 0.1 eV, or by 0.3 for an early metal's d and 0.7 for a metal's p."}, "notes": ["Our DFT code projects the states on free atoms' orbitals, made orthogonal by Löwdin's method, and our own script averages over energy, so counts and shares are approximate.", "A shell's centre is the mean energy of the middle 80% of its filled states, over all its element's atoms, and its marks are the means around their 10% and 90% points. Its count includes its share of the bonds, so a formally empty shell has one too.", "Energies are from the valence-band top, and states are counted down to −12 eV, or −17 for V 3d and S 3p. A shell may have gaps between its marks, so its centre is a mean and needn't be a level. Weight in a distant band can pull a mark far out, and the centre too.", "The shares of the highest filled and the lowest empty state are means over any states that are degenerate with them. Those within 0.3 eV can differ, since a flatter band nearby can outweigh that state.", "The rest of the states lies in shells that aren't named, such as most elements' outer s, or in no orbital, as between the atoms. Most metals' empty p shells aren't projected on, so their neighbours' counts and shares take in part of that weight.", "The remaining notes are on the crystal's structure and ground state.", "r²SCAN can choose the wrong magnetic order, or give one to a crystal that really has none."], "caution": "The crystal's structure or ground state is in some doubt; see the notes after the results.", "structure": {"cell": {"a": 6.437, "c": 12.423}, "sites": [["Mn", "2a", 0, 0, 0], ["V", "2b", 0, 0, 0.25], ["V", "6h", 0.4935, 0.987, 0.25], ["S", "4f", "1/3", "2/3", 0.1295], ["S", "12k", 0.1682, 0.3364, 0.6327]], "relaxed_in": "r²SCAN", "starting_structure": "a guess, made by putting other elements into another crystal's structure, and relaxing or resizing it with learned potentials"}, "values": {"filled_shells": {"Mn 3d": {"electrons_per_atom": 5.3, "centre_eV": -3.19, "lower_mark_eV": -5.1, "upper_mark_eV": -1.1}, "V 3d": {"electrons_per_atom": 3.9, "centre_eV": -2.34, "lower_mark_eV": -6.6, "upper_mark_eV": -0.2}, "S 3p": {"electrons_per_atom": 4.5, "centre_eV": -3.59, "lower_mark_eV": -5.8, "upper_mark_eV": -1.5}}, "shares_within_0.3_eV_of_the_valence_band_top_percent": {"V 3d": 73, "S 3p": 18, "Mn 3d": 4, "the rest": 5}, "shares_within_0.3_eV_of_the_conduction_band_bottom_percent": {"V 3d": 79, "S 3p": 12, "Mn 3d": 3, "the rest": 7}, "shares_of_the_highest_filled_state_percent": {"V 3d": 75, "S 3p": 18, "Mn 3d": 2, "the rest": 5}, "shares_of_the_lowest_empty_state_percent": {"V 3d": 78, "S 3p": 12, "Mn 3d": 1, "the rest": 8}}, "ground_state": {"method": "r²SCAN", "program": "our DFT code", "energy_above_hull_meV_per_atom": 28, "magnetic_order": "antiferromagnetic"}, "notes_on_the_results": {"notes": ["The remaining notes are on the crystal's structure and ground state.", "Another structure of this formula, one built by analogy in space group P-1, lies 28 meV per atom below the crystal.", "In its magnetic order, a distortion shifts atoms by up to 0.05 Å, which is averaged out in the structure that is given.", "Calculated moments can open a gap as narrow as this crystal's in one that is really a metal, as r²SCAN's do in TaSe₂, though a real gap may also be wider."]}, "run_times": {"this_property": ["Our DFT code, r²SCAN single point with density of states (52 atoms, 45 k-points, 225-point k-mesh for the density of states, spin-polarised): 3.7 min on 16 vCPUs (AMD EPYC)."]}}